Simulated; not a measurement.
{"series": "O replaced by 2 X (3.5 per nm², or 2/3 for each (1×1) cell of the unreconstructed face), on bare rutile TiO₂(110)", "what_changes": "the halogen X", "about": "These values are gathered from the members' own records, and the series may have further members that aren't given here. A pair of members is compared in the methods that have both. The methods disagree on it if two put it in opposite orders, each by more than any stated margin, and it's otherwise too close to tell if one is within that margin. Signs are counted likewise. A percentage is null where the mean size is within the margin. Agreement between methods doesn't show that they're right.", "quantities": [{"quantity": "the mean energy of O(surface) + 2 HX(g) → 2 X(surface) + H₂O(g), in eV", "methods_and_checks": ["r²SCAN+rVV10, on the lowest structures that a search on learned potentials and DFT's relaxations found. A mean or a change counts from the starting surface. RPBE, rev-vdW-DF2 and HSE06 are single points on the r²SCAN+rVV10 structures and lattice, and of those only rev-vdW-DF2 has dispersion. The cell keeps the untreated lattice, so a modified layer can be strained. Energies have no zero-point, thermal or spin–orbit terms, and none is a barrier. These values haven't been checked against measurements."], "members": [{"member": "F", "note": "The added atoms lie on the surface, and break none of its back bonds.", "r²SCAN+rVV10": -1.76, "RPBE": -1.18, "rev-vdW-DF2": -1.52, "HSE06": -1.48}, {"member": "Cl", "note": "The added atoms lie on the surface, and break none of its back bonds.", "r²SCAN+rVV10": -0.97, "RPBE": -0.07, "rev-vdW-DF2": -0.82, "HSE06": -0.57}, {"member": "Br", "note": "The added atoms lie on the surface, and break none of its back bonds.", "r²SCAN+rVV10": -0.88, "RPBE": 0.14, "rev-vdW-DF2": -0.72, "HSE06": -0.39}], "agreement": {"margin": 0.03, "all methods": {"on_each_member's_sign": {"agree": 2, "disagree": 1}, "on_each_pair's_order": {"agree": 3, "disagree": 0}}, "RPBE against r²SCAN+rVV10": {"on_each_member's_sign": {"agree": 2, "disagree": 1}, "on_each_pair's_order": {"agree": 3, "disagree": 0}, "mean_difference": 0.833, "mean_absolute_difference_as_percent_of_the_mean_size": 69.3, "mean_absolute_difference_in_changes_between_members_as_percent_of_their_mean_size": 50.0}, "rev-vdW-DF2 against r²SCAN+rVV10": {"on_each_member's_sign": {"agree": 3, "disagree": 0}, "on_each_pair's_order": {"agree": 3, "disagree": 0}, "mean_difference": 0.183, "mean_absolute_difference_as_percent_of_the_mean_size": 15.2, "mean_absolute_difference_in_changes_between_members_as_percent_of_their_mean_size": 10.2}, "HSE06 against r²SCAN+rVV10": {"on_each_member's_sign": {"agree": 3, "disagree": 0}, "on_each_pair's_order": {"agree": 3, "disagree": 0}, "mean_difference": 0.39, "mean_absolute_difference_as_percent_of_the_mean_size": 32.4, "mean_absolute_difference_in_changes_between_members_as_percent_of_their_mean_size": 23.9}}}, {"quantity": "the rise of the vacuum level over the slab's inside, in eV", "methods_and_checks": ["r²SCAN+rVV10, on the lowest structures that a search on learned potentials and DFT's relaxations found. A mean or a change counts from the starting surface. RPBE, rev-vdW-DF2 and HSE06 are single points on the r²SCAN+rVV10 structures and lattice, and of those only rev-vdW-DF2 has dispersion. The cell keeps the untreated lattice, so a modified layer can be strained. Energies have no zero-point, thermal or spin–orbit terms, and none is a barrier. These values haven't been checked against measurements."], "members": [{"member": "F", "r²SCAN+rVV10": 1.19, "RPBE": 1.18, "rev-vdW-DF2": 1.13, "HSE06": 1.26}, {"member": "Cl", "r²SCAN+rVV10": 1.08, "RPBE": 1.11, "rev-vdW-DF2": 0.96, "HSE06": 1.11}, {"member": "Br", "r²SCAN+rVV10": 0.86, "RPBE": 0.84, "rev-vdW-DF2": 0.69, "HSE06": 0.9}], "agreement": {"margin": 0.03, "all methods": {"on_each_member's_sign": {"agree": 3, "disagree": 0}, "on_each_pair's_order": {"agree": 3, "disagree": 0}}, "RPBE against r²SCAN+rVV10": {"on_each_member's_sign": {"agree": 3, "disagree": 0}, "on_each_pair's_order": {"agree": 3, "disagree": 0}, "mean_difference": 0.0, "mean_absolute_difference_as_percent_of_the_mean_size": 1.9, "mean_absolute_difference_in_changes_between_members_as_percent_of_their_mean_size": 15.2}, "rev-vdW-DF2 against r²SCAN+rVV10": {"on_each_member's_sign": {"agree": 3, "disagree": 0}, "on_each_pair's_order": {"agree": 3, "disagree": 0}, "mean_difference": -0.117, "mean_absolute_difference_as_percent_of_the_mean_size": 11.2, "mean_absolute_difference_in_changes_between_members_as_percent_of_their_mean_size": 33.3}, "HSE06 against r²SCAN+rVV10": {"on_each_member's_sign": {"agree": 3, "disagree": 0}, "on_each_pair's_order": {"agree": 3, "disagree": 0}, "mean_difference": 0.0467, "mean_absolute_difference_as_percent_of_the_mean_size": 4.5, "mean_absolute_difference_in_changes_between_members_as_percent_of_their_mean_size": 12.1}}}, {"quantity": "the energy to take off TiX₄(g), in eV", "methods_and_checks": ["r²SCAN+rVV10. Each value is one local removal from the lowest structure that a search found, with ligands from within 5 Å. What stays behind was only relaxed, so a value is an upper bound, and can jump by several eV between members with the atom that was within reach and how well its hole heals. All the methods share those structures, so their agreement doesn't make such a jump a trend in etching. None has been checked against a measurement. RPBE, rev-vdW-DF2 and HSE06 are single points on the r²SCAN+rVV10 structures and lattice, and of those only rev-vdW-DF2 has dispersion. The cell keeps the untreated lattice, so a modified layer can be strained. Energies have no zero-point, thermal or spin–orbit terms, and none is a barrier."], "members": [{"member": "F", "note": "Bonds cut: 4 Ti–O and 4 Ti–F. It had 2 of its 4 ligands, and took 2 from other atoms.", "r²SCAN+rVV10": 4.17, "RPBE": 1.03, "rev-vdW-DF2": 3.24, "HSE06": 2.92}, {"member": "Cl", "note": "Bonds cut: 4 Ti–O and 4 Ti–Cl. It had 2 of its 4 ligands, and took 2 from other atoms.", "r²SCAN+rVV10": 3.35, "RPBE": -0.49, "rev-vdW-DF2": 2.66, "HSE06": 1.72}, {"member": "Br", "note": "Bonds cut: 4 Ti–O and 4 Ti–Br. It had 2 of its 4 ligands, and took 2 from other atoms.", "r²SCAN+rVV10": 2.72, "RPBE": -1.35, "rev-vdW-DF2": 2.09, "HSE06": 0.86}], "agreement": {"margin": 0.03, "all methods": {"on_each_member's_sign": {"agree": 1, "disagree": 2}, "on_each_pair's_order": {"agree": 3, "disagree": 0}}, "RPBE against r²SCAN+rVV10": {"on_each_member's_sign": {"agree": 1, "disagree": 2}, "on_each_pair's_order": {"agree": 3, "disagree": 0}, "mean_difference": -3.68, "mean_absolute_difference_as_percent_of_the_mean_size": 107.9, "mean_absolute_difference_in_changes_between_members_as_percent_of_their_mean_size": 64.1}, "rev-vdW-DF2 against r²SCAN+rVV10": {"on_each_member's_sign": {"agree": 3, "disagree": 0}, "on_each_pair's_order": {"agree": 3, "disagree": 0}, "mean_difference": -0.75, "mean_absolute_difference_as_percent_of_the_mean_size": 22.0, "mean_absolute_difference_in_changes_between_members_as_percent_of_their_mean_size": 20.7}, "HSE06 against r²SCAN+rVV10": {"on_each_member's_sign": {"agree": 3, "disagree": 0}, "on_each_pair's_order": {"agree": 3, "disagree": 0}, "mean_difference": -1.58, "mean_absolute_difference_as_percent_of_the_mean_size": 46.3, "mean_absolute_difference_in_changes_between_members_as_percent_of_their_mean_size": 42.1}}}]}